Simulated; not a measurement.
{"formula": "CmVO4", "space_group": "I4_1/amd", "property": "magnetic ground state among collinear orders", "method": {"name": "r²SCAN", "program": "dft", "known_error": "On compounds of Ce, Yb and the actinides in our tests, it told rightly whether a magnet has a net moment or is an antiferromagnet in 29 of 41, and gave moments to 30 of 43 that have no magnetic order."}, "notes": ["The moments are spins alone, and a site's is that within a sphere whose radius is about 0.4 of its atom's shortest bond.", "The values with spin–orbit coupling rest on a further run, with no atom moved and the spins started along c. All the others leave it out.", "Nearly all the compounds of Cm from which the hull is built are copies of like elements' compounds, so a missing competing phase is likelier than usual.", "The gap in r²SCAN is typically 20 to 30% too narrow, by our tests.", "With spin–orbit coupling a gap in r²SCAN is usually too narrow, so it needn't be nearer the real one than the gap without."], "caution": "Some of these results are doubtful; see the notes after them.", "values": {"magnetic_order": "antiferromagnetic", "kind_of_order_is_decided_in_this_method": true, "net_moment_μB_per_formula_unit": 0.0, "site_moments_μB": {"Cm": [6.44, -6.44]}, "with_spin_orbit": {"sizes_of_spin_moments_μB": {"Cm": 6.26}}, "without_it_on_the_same_k_points": {"sizes_of_spin_moments_μB": {"Cm": 6.44}}, "list_of_orders": [{"order": "the ground state's order (spins opposed in all of the Cm–Cm pairs at 3.99 Å, all at 6.04 Å and none at 6.08 Å)", "energy_meV_per_magnetic_atom": -11.5}, {"order": "spins opposed in 3/4 of the Cm–Cm pairs at 3.99 Å, 1/4 at 6.04 Å and half at 6.08 Å", "energy_meV_per_magnetic_atom": -8.7}, {"order": "spins opposed in half of the Cm–Cm pairs at 3.99 Å, half at 6.04 Å and half at 6.08 Å", "energy_meV_per_magnetic_atom": -6.0}, {"order": "spins opposed in half of the Cm–Cm pairs at 3.99 Å, half at 6.04 Å and all at 6.08 Å", "energy_meV_per_magnetic_atom": -5.7}, {"order": "parallel spins", "energy_meV_per_magnetic_atom": 0}]}, "structure": {"origin_choice": 2, "cell": {"a": 7.302, "c": 6.415}, "sites": [["Cm", "4a", 0, 0.75, 0.125], ["V", "4b", 0, 0.25, 0.375], ["O", "16h", 0, 0.0689, 0.2059]], "relaxed_in": "r²SCAN", "starting_structure": "a guess, made by putting other elements into another crystal's structure, with its cell estimated from like compounds, by learned potentials and a fit to DFT's volumes"}, "ground_state": {"method": "r²SCAN", "program": "dft", "energy_above_hull_meV_per_atom": 0}, "notes_on_the_results": {"notes": ["By their coarse meshes of k-points, the list's energies can be several meV off.", "Spins are opposed in all of the Cm–Cm pairs at 3.99 Å. The spins form alternating (110) layers, 2.6 Å apart.", "This is the lowest state found from six collinear starts. The list's distances and energies, per Cm, are from rougher runs with fewer k-points, on the structure relaxed from parallel spins. With the full k-points, and relaxed only where that promised a gain, this state lies 11.5 meV per Cm below parallel spins. Relaxing this order promised next to no gain, so its structure is the one to which the parallel start relaxed. The list leaves out further states, from −3.3 up."]}}